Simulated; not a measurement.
{"formula": "Cu3NiTi8S16", "space_group": "R3m", "property": "plasma frequency and Fermi velocity", "method": {"name": "r²SCAN", "program": "The DFT code and BoltzTraP2 26.3.1", "known_error": "In our tests on 28 metals, its plasma frequencies missed the measured ones by 13% in the median and were mostly too high, most of all in the magnets Fe and FeSn, at 1.7 and 2.6 times the measured."}, "notes": ["BoltzTraP2 interpolated the bands from 826 irreducible k-points. The sums over the Fermi surface are at 300 K, without spin–orbit coupling. The plasma frequency is Drude's, unscreened. All electrons are taken to have one mean free path λ, which isn't calculated. Correlations that make electrons heavier are left out.", "These are the figures of the magnetic order that is given, and can change much with that order.", "The remaining notes are on the crystal's structure and ground state.", "Without a U, r²SCAN can turn an insulating sulfide or selenide with moments into a metal, as r²SCAN did GaV₄S₈ in our tests, though most such metals had no gap in HSE06 either."], "caution": "The crystal's structure or ground state is in some doubt; see the notes after the results.", "values": {"plasma_frequency_eV": 1.83, "rms_fermi_velocity_1e5_m_per_s": 2.11, "resistivity_times_mean_free_path_1e-16_ohm_m2": 33.0, "lowest_plasma_frequency_eV": 1.65, "highest_plasma_frequency_eV": 1.92, "resistivity_times_mean_free_path_along_best_axis_1e-16_ohm_m2": 30.6, "resistivity_times_mean_free_path_along_worst_axis_1e-16_ohm_m2": 39.1, "spin_polarisation_of_current_percent": 37}, "structure": {"cell": {"a": 7.038, "c": 34.482}, "sites": [["Cu", "3a", 0, 0, 0], ["Cu", "3a", 0, 0, 0.1245], ["Cu", "3a", 0, 0, 0.4992], ["Ni", "3a", 0, 0, 0.6246], ["Ti", "3a", 0, 0, 0.3094], ["Ti", "3a", 0, 0, 0.814], ["Ti", "9b", 0.1682, 0.8318, 0.3949], ["Ti", "9b", 0.1688, 0.8312, 0.8965], ["S", "3a", 0, 0, 0.1896], ["S", "3a", 0, 0, 0.4343], ["S", "3a", 0, 0, 0.6878], ["S", "3a", 0, 0, 0.9349], ["S", "9b", 0.1598, 0.8402, 0.7696], ["S", "9b", 0.1646, 0.8354, 0.2701], ["S", "9b", 0.1726, 0.8274, 0.5217], ["S", "9b", 0.1739, 0.8261, 0.0209]], "relaxed_in": "r²SCAN", "starting_structure": "a guess, made by putting other elements into another crystal's structure, and relaxing or resizing it with learned potentials"}, "ground_state": {"method": "r²SCAN", "program": "dft", "energy_above_hull_meV_per_atom": 0, "magnetic_order": "ferrimagnetic", "kind_of_order_is_decided_in_this_method": false}, "notes_on_the_results": {"notes": ["The plasma frequency is 1.92 eV in the ab plane and 1.65 along c, with a root mean square of 1.83.", "The resistivity times λ is 30.6 × 10⁻¹⁶ Ω m² in the ab plane and 39.1 along c, with a harmonic mean of 33.0.", "The mean plasma frequency is 1.52 eV for the majority spin and 1.03 eV for the minority spin, which add in squares. In these sums the two spins have 0.40 and 0.11 states per eV and atom, with root-mean-square velocities of 1.97 and 2.57 × 10⁵ m/s. With one relaxation time, the current's spin polarisation is 37%, in favour of the majority spin.", "The remaining notes are on the crystal's structure and ground state.", "The magnetic order is undecided, since the lowest states are too close to rank with confidence. DFT often gives a metal weak moments that the real one lacks, so this one's may not be real."]}, "run_times": {"this_property": ["r²SCAN single point with band energies, 12 runs (28 atoms, 196 k-points, spin-polarised): from 81 s (bands at 28 k-points) to 6.5 min (bands at 320 k-points) on 16 vCPUs, summing to 50 min.", "BoltzTraP2, band interpolation and Boltzmann transport, 5 runs (28 atoms): from 4 s (20 bands, 28 irreducible k-points) to 8 s (21 bands, 826 irreducible k-points) on 4 vCPUs (Intel Xeon), summing to 25 s.", "Together these used 13 vCPU-hours."]}}